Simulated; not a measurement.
{"property": "local vibrational modes of a defect", "host": "4H-SiC", "formula": "SiC", "defect": "Cl on a site of C paired with P on a site of Si", "symbol": "Cl_C–P_Si", "charge": "+1", "space_group_of_the_host": "P6_3mc", "series": ["Local modes of P on a site of Si paired with another defect, in 4H-SiC", "Local modes of Cl_C–P_Si in 4H-SiC, by charge", "Local modes of Cl_C–P_Si(+1) across hosts"], "method": "Every value is calculated by DFT, and not measured, in the plane-wave PAW program VASP 6.6.1, and is in the meta-GGA r²SCAN unless it's under another method's name. The cell has 96 sites, on the lattice of r²SCAN in our DFT code, with one mean-value k-point, a cutoff of 500 eV and the PAW files C_GW_new, Cl_GW, P_GW and Si. Its charge has a uniform background, and its forces no correction for that. Each run began with a rough one in PBEsol, from neutral atoms, whose mismatch in charge can set off a BRMIX warning there. The form and spin that it starts from were the lowest at this charge in HSE06, in a search of many sites, shapes and spins in our DFT code, on an earlier build, in which this charge is stable for some Fermi levels. That leaves out states whose carrier spreads into the host's bands. Such a search misses a lower form in about 4% of cases. r²SCAN relaxed that start, and moved the light atom (P#1) by ±0.02 Å along three axes. The other force constants began as the perfect supercell's in r²SCAN, with guessed springs for new bonds. Those that a local mode needs were then calculated, by further moves along it, until at least 95% of it lay along calculated moves. That analysis is by our own code. To compare methods, the screened hybrid HSE06 and the GGAs PBEsol and RPBE were each set to relax the defect in that cell, and to move it there along the highest of those modes, up to three (only the highest of a degenerate set), allowing for a small change in their shape. All keep that one lattice. Each method's own would change its values. There is no dispersion term, spin–orbit coupling, temperature or zero-point expansion of the lattice.", "lab_check": "For modes of heavier atoms, r²SCAN passed a check against 45 measured lines in semiconductors, with none in an oxide. It found no mode for one. Its harmonic values of the rest were 2.0% off on average and 9% at worst, and its changes between defects in one host were 8% off, with the right sign in 269 of the 270 that were over 3%. HSE06 was about 2% off, and PBEsol and RPBE 3 to 4% too low. Over both H and heavier atoms, 45 isotope shifts were 4.6% off. Most of the measured lines were read in abstracts, reviews and tables, and no mode in a gap of the host's bands was among them.", "known_error": "In 95 defects in oxides, nitrides and other crystals with wide gaps, a cell of about twice this size changed local modes by 0.5% on average and 2.6% at most, but for one that relaxed otherwise. A 2×2×2 k-mesh changed those of about 120 defects by 0.2% on average and 3% at most. Harder PAW files at 950 eV changed 115 defects' modes by 0.5% on average and 7% at most. Moving every atom changed three defects' by at most 0.2%. A mode near a band's edge can count as local in one cell and not in another, and one can be missed if it's weakly localised, above all in a gap, or if it lies mostly on a displaced neighbour. Under 1,000 cm⁻¹ HSE06's values, which come from its forces, are now and then rough. ", "definitions": "A local mode here lies outside the perfect crystal's phonon bands (over 1% above their top, or in a gap and 2.5% clear of them), and has at least 30% of its kinetic energy on the light atoms and their neighbours. The defect's other atoms may have modes of their own, which are given apart, and only where they were calculated and lie over 2% above the bands. The point group is that of the atoms within about 3 Å of the defect, to 0.05 Å. Modes that it makes degenerate are given as one, at their mean, since the cell's shape and its k-points can split them, and can lower the point group too. Wavenumbers are harmonic unless they're called anharmonic, and are for each element's commonest isotope. Whether a mode shows in infrared absorption or Raman scattering isn't calculated. A light atom's force constants and own wavenumbers are with every other atom held, along its three principal axes, and aren't lines of a spectrum. Its quartiles are those of the wavenumbers among which its kinetic energy along that axis is shared once all atoms move. Inside the host's bands these are rough, since they rest mostly on the perfect crystal's force constants, and are no sharp lines. A small v is a vacancy.", "notes": ["PBEsol has no values, as by our test it relaxed to another structure, or put the unpaired electrons elsewhere.", "RPBE has no values, as by our test it relaxed to another structure, or put the unpaired electrons elsewhere."], "structure_in_r²SCAN": {"shape": "One Cl lies on a 4-fold site of C, with 3 Si at 2.20 to 2.43 Å and 1 P at 2.73 Å. One P lies 0.83 Å from a 4-fold site of Si, with 3 C at 1.81 Å and 3 Si at 2.46 to 2.47 Å. Those two atoms are 2.73 Å apart.", "point_group": "Cs", "atoms_Å": {"P#1": "0.000 0.000 0.000", "C#2": "0.003 1.799 0.183", "C#3": "-1.558 -0.903 0.180", "C#4": "1.561 -0.901 0.182", "Si#5": "0.003 1.749 -1.735", "Si#6": "-1.519 -0.880 -1.740", "Si#7": "1.525 -0.880 -1.739", "Cl#8": "0.001 -0.004 2.730"}, "largest_force_left_eV/Å": 0.005}, "electrons_in_r²SCAN": {"net_spin_μB": 1, "least_gap_within_one_spin_at_the_k_point_eV": 1.23, "energies_of_other_net_spins_above_it_unrelaxed_eV": {"3 μB": 2.05}}, "top_of_the_host's_phonon_bands_in_r²SCAN": "956 cm⁻¹, from the force constants of a perfect cell of 160 sites. Those lack the long-range field of the longest longitudinal optical waves, which may lie higher, or in a gap. Without that field a gap among the optical bands can also close, and a mode in it then isn't listed.", "local_modes": [{"r²SCAN_wavenumber_cm⁻¹": 677, "degeneracy": 1, "lies": "in the gap between the host's phonon bands, from 627 to 740 cm⁻¹", "motion": "It's mostly a motion of other atoms, with under a tenth of its kinetic energy on P#1.", "shares_of_its_kinetic_energy": {"C#3": 0.59, "Si#6": 0.12, "C#2": 0.04, "P#1": 0.04}, "moves_for_a_longest_of_1": {"P#1": "0.13 0.09 -0.01", "C#2": "0.01 -0.09 0.23", "C#3": "-0.42 -0.24 -0.88", "C#4": "-0.04 0.04 0.14", "Si#5": "0.01 0.00 -0.06", "Si#6": "0.03 0.02 0.29"}, "changes_of_bonds_with_those_moves": {"P#1–C#2": -0.15, "P#1–C#3": 0.54, "P#1–C#4": -0.11, "P#1–Si#6": -0.13}, "isotopes_in_r²SCAN": [{"change": "¹³C in place of ¹²C at C#3", "wavenumber_cm⁻¹": 659, "shift_cm⁻¹": -17.6}], "by_method_cm⁻¹": {"r²SCAN": 677, "HSE06": 684}, "methods'_range_as_%_of_their_mean": 1.1}, {"r²SCAN_wavenumber_cm⁻¹": 673, "degeneracy": 1, "lies": "in the gap between the host's phonon bands, from 627 to 740 cm⁻¹", "motion": "It's mostly a motion of other atoms, with under a tenth of its kinetic energy on P#1.", "shares_of_its_kinetic_energy": {"C#4": 0.5, "C#2": 0.14, "Si#7": 0.1, "P#1": 0.04, "Si#5": 0.02}, "moves_for_a_longest_of_1": {"P#1": "-0.11 0.13 -0.01", "C#2": "-0.02 -0.23 0.48", "C#4": "0.43 -0.24 -0.87", "Si#5": "-0.01 0.01 -0.14", "Si#7": "-0.03 0.02 0.29"}, "changes_of_bonds_with_those_moves": {"P#1–C#2": -0.31, "P#1–C#4": 0.56, "P#1–Si#7": -0.12}, "isotopes_in_r²SCAN": [{"change": "¹³C in place of ¹²C at C#4", "wavenumber_cm⁻¹": 656, "shift_cm⁻¹": -17.3}], "by_method_cm⁻¹": {"r²SCAN": 673, "HSE06": 682}, "methods'_range_as_%_of_their_mean": 1.4}, {"r²SCAN_wavenumber_cm⁻¹": 672, "degeneracy": 1, "lies": "in the gap between the host's phonon bands, from 627 to 740 cm⁻¹", "motion": "It's mostly a motion of other atoms, with under a tenth of its kinetic energy on P#1.", "shares_of_its_kinetic_energy": {"C#2": 0.42, "C#4": 0.14, "Si#5": 0.11, "C#3": 0.05, "Si#7": 0.04, "Si#6": 0.02}, "moves_for_a_longest_of_1": {"P#1": "-0.02 -0.07 -0.04", "C#2": "0.00 0.50 -0.86", "C#3": "-0.18 -0.10 -0.29", "C#4": "0.27 -0.16 -0.48", "Si#5": "0.00 -0.06 0.32", "Si#6": "0.03 0.02 0.14", "Si#7": "-0.04 0.03 0.21"}, "changes_of_bonds_with_those_moves": {"P#1–C#2": 0.49, "P#1–C#3": 0.12, "P#1–C#4": 0.25, "P#1–Si#5": -0.25, "P#1–Si#6": -0.2, "P#1–Si#7": -0.22}, "isotopes_in_r²SCAN": [{"change": "¹³C in place of ¹²C at C#2", "wavenumber_cm⁻¹": 656, "shift_cm⁻¹": -15.5}], "by_method_cm⁻¹": {"r²SCAN": 672, "HSE06": 680}, "methods'_range_as_%_of_their_mean": 1.2}], "light_atoms_in_r²SCAN": [{"atom": "P#1", "neighbours_Å": {"C#2": 1.809, "C#3": 1.81, "C#4": 1.812, "Si#5": 2.464, "Si#6": 2.471, "Si#7": 2.474}, "principal_axes": [{"axis": "-0.48 -0.87 -0.01", "force_constant_eV/Å²": 31.9, "own_wavenumber_cm⁻¹": 529, "quartiles_cm⁻¹": [340, 420, 590]}, {"axis": "-0.87 0.48 0.00", "force_constant_eV/Å²": 31.5, "own_wavenumber_cm⁻¹": 526, "quartiles_cm⁻¹": [330, 420, 590]}, {"axis": "-0.01 0.00 1.00", "force_constant_eV/Å²": 17.6, "own_wavenumber_cm⁻¹": 393, "quartiles_cm⁻¹": [320, 370, 450]}]}], "bonds_by_method_Å": {"mean from P#1 to C#2, C#3 and C#4": {"r²SCAN": 1.81, "HSE06": 1.808}}, "host_crystal": {"primitive_cell_Å": ["3.0779 0.0000 0.0000", "-1.5390 2.6655 0.0000", "0.0000 0.0000 10.0772"], "supercell_matrices": {"96 sites": [[4, 2, 0], [-2, 2, 0], [1, 2, 1]]}}, "run_times": ["r²SCAN relaxation, force constants and local modes, in VASP, in the small cell (96 atoms): 2,290 s on 16 vCPUs (AMD EPYC).", "HSE06 relaxation and displacements, in VASP, in the small cell (96 atoms): 3,047 s on 32 vCPUs (Intel Xeon).", "PBEsol relaxation and displacements, in VASP, in the small cell (96 atoms): 686 s on 16 vCPUs (AMD EPYC).", "RPBE relaxation and displacements, in VASP, in the small cell (96 atoms): 521 s on 16 vCPUs (AMD EPYC).", "r²SCAN single point at another spin, in VASP, in the small cell (96 atoms): 125 s on 16 vCPUs (AMD EPYC)."]}